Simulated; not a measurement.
{"subject": "Segregation of Pb to the Σ5 (310)[001] symmetric tilt boundary of Cu (fcc)", "series": ["Guests at the Σ5 (310)[001] symmetric tilt boundary of Cu (fcc), in which the guest changes", "Pb at the grain boundaries of Cu (fcc), in which the boundary changes", "Pb at the Σ5 (310)[001] symmetric tilt boundary of fcc metals, in which the host changes"], "method": "Plane-wave PAW r²SCAN, at a cutoff of 450 eV, with no spin–orbit coupling, zero-point energy or entropy. The periodic cell has 160 sites and one guest for every 0.81 nm² of the boundary, 9.1 Å from its images. Its size is fixed, and its second boundary, whose atoms are held, is 11.6 Å away. The learned potential PET-MAD proposed forms at the boundary from 22 starts. r²SCAN relaxed 6 of those forms, mostly the likeliest to be lowest. The perfect crystal, in a cell of 108 sites, was searched likewise. The starts had the guest both on sites and in holes, and an atom that it replaces goes to the perfect crystal. A guest beside a vacancy wasn't tried, and a large one may lie lower there. Relaxations ran to 0.015 eV/Å, looser than the program's default, on 4 k-points with a Gaussian smearing of 0.25 eV. Each energy is a single point on 32 k-points, at a smearing of 0.15 eV, with a search for lower electronic states, extrapolated to no smearing. In those the program solves a few k-points and interpolates to the rest, which isn't its default, and the search's trials take a coarser mesh. The other cells' meshes are about as dense. The other methods are such single points on r²SCAN's lowest structures, scaled to their own volume of Cu: PBEsol (360 eV, lengths × 0.9964) and RPBE (360 eV, lengths × 1.0269). Neighbours are an element's atoms up to 1.25 times as far as its nearest. A segregation energy is a form's energy less that of the guest's lowest form in the perfect crystal, so a negative one means that the boundary binds it. Whether the guest would dissolve or precipitate isn't tested.", "known_errors": "In our tests on 14 cases in metals, twice the area moved the lowest segregation energy by 0.04 eV on average (6% of the mean size, and at most 0.20 eV), and the change in the work of separation by 0.05 eV on average (5% of the mean size, and at most 0.39 eV). Harder searches on other potentials found a form over 0.05 eV lower, in the bulk or at the boundary, in none of 40 random cases, and on the faces in 1 of 40.", "lab_check": "This sort missed its lab check, of segregation energies in metals. Differences between guests' enthalpies in one metal were off by 0.43 eV, or 139% of their measured size. The median of three of our higher-energy boundaries stood for a polycrystal. Ours is the lowest site's energy at 0 K, while a measurement is made hot, and averages over many sites.", "clean_boundary": {"method": "r²SCAN", "crystal": "fcc", "sigma": 5, "disorientation_deg": 36.87, "energy_J_m2": 0.972, "excess_volume_A": 0.33, "work_of_separation_J_m2": 2.82, "roomiest_hole_radius_A": 2.03, "roomiest_hole_radius_in_the_bulk_A": 1.79, "repeat_in_coincidence_cells": 1, "found_by": "A search of 1,189 trials on interatomic potentials, ranked by the learned PET-MAD, varied the grains' slide, the boundary's number of atoms and its repeat, at the crystal's composition. r²SCAN relaxed the lowest candidates, and this is the lowest of those that ended soundly, or the simplest that ties with it."}, "in_the_perfect_crystal": [{"form": "in place of Cu", "r²SCAN": {"site_without_the_guest": {"neighbours": "12 Cu at a mean 2.53 Å", "Voronoi_volume_A3": 11.4}, "guest_to_neighbours_A": {"Cu": [2.65, 2.65, 2.65, 2.65, 2.65, 2.65, 2.65, 2.65, 2.65, 2.65, 2.65, 2.65]}, "guest_Voronoi_volume_A3": 13.2, "largest_move_of_the_host_A": 0.12, "guest_Bader_charge_e": 0.13}}], "at_the_boundary": [{"form": "in place of Cu, on the plane (the roomiest site)", "such_places_per_nm2": 4.95, "r²SCAN": {"site_without_the_guest": {"neighbours": "14 Cu at a mean 2.75 Å", "Voronoi_volume_A3": 14.1}, "guest_to_neighbours_A": {"Cu": [2.72, 2.72, 2.72, 2.72, 2.72, 2.72, 2.91, 2.91, 2.91, 2.92, 2.93, 2.94, 2.96, 2.96]}, "guest_Voronoi_volume_A3": 15.7, "largest_move_of_the_host_A": 0.12, "guest_Bader_charge_e": 0.25, "segregation_energy_eV": -1.39}}, {"form": "in place of Cu, 1.1 Å from the plane", "such_places_per_nm2": 9.89, "r²SCAN": {"site_without_the_guest": {"neighbours": "10 Cu at a mean 2.49 Å", "Voronoi_volume_A3": 11.9}, "guest_to_neighbours_A": {"Cu": [2.44, 2.6, 2.63, 2.63, 2.71, 2.73, 2.73, 2.74, 2.79, 2.79]}, "guest_Voronoi_volume_A3": 14.9, "largest_move_of_the_host_A": 0.33, "guest_Bader_charge_e": 0.14, "segregation_energy_eV": -0.71}}, {"form": "near a site of Cu, whose atom it has pushed into a hole, 1.7 Å from the plane", "such_places_per_nm2": 9.89, "r²SCAN": {"site_without_the_guest": {"neighbours": "12 Cu at a mean 2.56 Å", "Voronoi_volume_A3": 11.8}, "guest_off_that_site_A": 0.67, "guest_to_neighbours_A": {"Cu": [2.64, 2.64, 2.67, 2.78, 2.78, 2.83, 2.83, 2.88, 2.88, 2.88, 2.96, 2.96, 3.18]}, "guest_Voronoi_volume_A3": 15.7, "largest_move_of_the_host_but_for_the_pushed_atom_A": 1.77, "guest_Bader_charge_e": 0.23, "segregation_energy_eV": -0.68}}, {"form": "in place of Cu, on the plane (the tightest site)", "such_places_per_nm2": 4.95, "r²SCAN": {"site_without_the_guest": {"neighbours": "10 Cu at a mean 2.47 Å", "Voronoi_volume_A3": 11.4}, "guest_to_neighbours_A": {"Cu": [2.57, 2.57, 2.62, 2.62, 2.63, 2.63, 2.73, 2.73, 2.79, 2.79]}, "guest_Voronoi_volume_A3": 14.4, "largest_move_of_the_host_A": 0.32, "guest_Bader_charge_e": 0.08, "segregation_energy_eV": -0.61}}, {"form": "in place of Cu, 1.6 Å from the plane", "such_places_per_nm2": 9.89, "r²SCAN": {"site_without_the_guest": {"neighbours": "11 Cu at a mean 2.54 Å", "Voronoi_volume_A3": 12.2}, "guest_to_neighbours_A": {"Cu": [2.55, 2.56, 2.66, 2.66, 2.71, 2.72, 2.73, 2.77, 2.77, 2.82, 2.94, 3.02]}, "guest_Voronoi_volume_A3": 14.7, "largest_move_of_the_host_A": 0.29, "guest_Bader_charge_e": 0.2, "segregation_energy_eV": -0.58}}, {"form": "in place of Cu, 2.1 Å from the plane", "such_places_per_nm2": 9.89, "r²SCAN": {"site_without_the_guest": {"neighbours": "12 Cu at a mean 2.56 Å", "Voronoi_volume_A3": 11.8}, "guest_to_neighbours_A": {"Cu": [2.53, 2.58, 2.66, 2.66, 2.71, 2.71, 2.76, 2.76, 2.82, 2.82, 2.92, 2.92]}, "guest_Voronoi_volume_A3": 14.5, "largest_move_of_the_host_A": 0.33, "guest_Bader_charge_e": 0.14, "segregation_energy_eV": -0.54}}], "lowest_form": {"segregation_energy_eV": {"r²SCAN": -1.39, "PBEsol": -1.42, "RPBE": -1.22}, "agreement": "The methods agree on the sign. In r²SCAN, PBEsol and RPBE the boundary binds the guest. They span 0.20 eV, or 14% of the largest."}, "cohesion": {"method": "The cell is parted at the weakest cut that was found for the clean boundary (others may be as weak) by 13 Å of vacuum, with a dipole correction, and relaxed. The change in the work of separation is the guest's energy on the faces less that in its lowest form at the boundary (Rice and Wang's measure), so a positive one strengthens it and a negative one embrittles it. This is ideal brittle parting, with no plasticity, and it matters only as far as the guest gathers there. r²SCAN relaxed 3 of the potential's forms on the faces.", "lab_check": "This sort passed its lab check, of the sign of a guest's effect on cohesion in metals. Most of those measurements are loose, and the size of the change is unchecked.", "with_the_guest_in_its_lowest_form_on_or_just_under_either_face": {"form": "in place of Cu, 0.6 Å beyond the outermost plane of a face", "r²SCAN": {"site_without_the_guest": {"neighbours": "6 Cu at a mean 2.46 Å"}, "guest_off_that_site_A": 0.62, "guest_to_neighbours_A": {"Cu": [2.77, 2.78, 2.78, 2.83, 2.83, 2.98]}, "largest_move_of_the_host_A": 0.08, "guest_Bader_charge_e": 0.25, "change_in_work_function_eV": -0.09, "segregation_energy_eV": -2.67}, "change_in_work_of_separation_eV_per_guest": {"r²SCAN": -1.28, "PBEsol": -1.17, "RPBE": -1.05}, "at_this_coverage": {"r²SCAN": {"J_m2": -0.25, "percent_of_the_clean_work": -9.0}}, "agreement": "The methods agree on the sign. In r²SCAN, PBEsol and RPBE it lowers the work of separation of the boundary. They span 0.23 eV, or 18% of the largest."}, "with_the_guest_left_where_that_cut_finds_it": {"form": "in place of Cu, 0.3 Å beyond the outermost plane of a face", "r²SCAN": {"site_without_the_guest": {"neighbours": "8 Cu at a mean 2.49 Å"}, "guest_off_that_site_A": 0.89, "guest_to_neighbours_A": {"Cu": [2.72, 2.72, 2.72, 2.72, 3.12, 3.13, 3.13, 3.14]}, "largest_move_of_the_host_A": 0.09, "guest_Bader_charge_e": 0.23, "change_in_work_function_eV": -0.11, "segregation_energy_eV": -2.4}, "change_in_work_of_separation_eV_per_guest": {"r²SCAN": -1.01, "PBEsol": -0.91, "RPBE": -0.81}, "at_this_coverage": {"r²SCAN": {"J_m2": -0.2, "percent_of_the_clean_work": -7.1}}, "agreement": "The methods agree on the sign. In r²SCAN, PBEsol and RPBE it lowers the work of this parting, which isn't the easiest. They span 0.20 eV, or 20% of the largest."}}, "structure": {"about": "The lowest form at the boundary, relaxed in r²SCAN, in Å, from the guest outwards. The boundary is normal to z.", "cell": [[7.151, 5.654, 0.0], [-7.151, 5.654, 0.0], [0.0, 0.0, 23.268]], "atoms": "Pb 0.00 0.00 0.00; Cu -1.88 1.56 1.18; Cu 1.89 1.56 -1.18; Cu 1.88 1.57 1.18; Cu -1.84 -2.00 0.00; Cu -1.89 1.56 -1.18; Cu 1.84 -2.01 0.00; Cu 1.82 -0.73 2.15; Cu 1.82 -0.73 -2.15; Cu -1.82 -0.73 2.15; Cu -1.82 -0.73 -2.15; Cu 0.00 0.98 -2.76; Cu 0.00 0.98 2.77; Cu 0.00 -2.50 1.59; Cu 0.00 -2.50 -1.59; Cu 3.58 -0.09 0.00; Cu -3.59 -0.09 0.00; Cu 0.00 3.24 -1.57; Cu 0.00 3.25 1.57; Cu 0.00 -1.30 3.84; Cu 0.00 -1.30 -3.84; Cu -1.82 3.76 0.00; Cu 1.81 3.76 0.00; Cu 3.56 -2.41 1.62; Cu 3.56 -2.41 -1.62; Cu -3.57 -2.41 1.62; Cu -3.57 -2.41 -1.62; Cu 3.59 0.93 -2.76; Cu -3.59 0.93 2.76; Cu 3.59 0.93 2.76; Cu -3.60 0.93 -2.76; Cu 1.79 2.68 -3.33; Cu -1.79 2.68 3.33; Cu -1.79 2.68 -3.33; Cu 1.79 2.68 3.34; Cu 1.81 -4.19 1.16; Cu -1.81 -4.19 1.16; Cu -1.81 -4.19 -1.16; Cu 1.81 -4.19 -1.16; Cu 1.78 0.39 4.42; Cu -1.79 0.39 4.42; Cu 1.78 0.39 -4.43; Cu -1.79 0.39 -4.42; Cu 1.78 -2.99 3.31; Cu 1.78 -2.99 -3.31; Cu -1.78 -2.99 3.31; Cu -1.78 -2.99 -3.31; Cu 3.58 -1.31 3.87; Cu 3.57 -1.31 -3.88; Cu 0.00 2.09 -5.02; Cu -3.58 -1.31 3.88; Cu 0.00 2.09 5.01; Cu -3.58 -1.31 -3.88; Cu 0.00 -4.74 2.72; Cu 0.00 -4.75 -2.72; Cu -0.01 5.57 0.00; Cu 0.00 4.34 -3.86; Cu 0.00 4.34 3.85; Cu 5.36 -0.74 2.13; Cu 5.36 -0.74 -2.13; Cu -5.36 -0.74 2.13; Cu -5.36 -0.74 -2.13; Cu 0.00 -0.18 6.11; Cu 0.00 -0.18 -6.11; Cu 1.78 -1.87 5.56; Cu 1.78 -1.87 -5.56; Cu -1.78 -1.87 -5.56; Cu -1.79 -1.87 5.56; Cu 0.00 -3.57 4.99; Cu 0.00 -3.57 -4.99; Cu 3.58 2.09 -5.00; Cu 3.58 2.09 5.00; Cu -3.59 2.09 5.00; Cu -3.59 2.09 -5.00; Cu 5.37 0.38 -4.42; Cu 1.78 3.79 -5.57; Cu 5.37 0.38 4.42; Cu -1.79 3.79 5.57; Cu -5.38 0.38 4.42; Cu 1.78 3.79 5.57; Cu -1.79 3.79 -5.57; Cu -5.38 0.38 -4.42; Cu 1.79 1.52 6.68; Cu 1.79 1.52 -6.68; Cu -1.79 1.52 6.68; Cu -1.79 1.52 -6.68; Cu 3.57 -0.18 6.12; Cu 3.57 -0.18 -6.12; Cu -3.58 -0.18 6.12; Cu -3.58 -0.18 -6.12; Cu 0.00 -2.43 7.26; Cu -0.01 -2.43 -7.26; Cu -0.01 3.22 -7.27; Cu 0.00 3.22 7.27; Cu 1.78 -0.74 7.82; Cu 1.78 -0.74 -7.82; Cu 1.78 -4.13 6.68; Cu -1.79 -4.13 6.68; Cu -1.79 -0.74 -7.82; Cu 1.78 -4.13 -6.68; Cu -1.79 -0.74 7.82; Cu -1.79 -4.13 -6.68; Cu -0.01 5.47 -6.12; Cu 0.00 5.47 6.12; Cu 0.00 0.94 8.35; Cu -0.01 0.94 -8.35; Cu 3.57 -2.43 7.26; Cu 3.57 -2.43 -7.26; Cu -3.58 -2.43 7.26; Cu -3.58 -2.43 -7.26; Cu 3.57 0.94 8.35; Cu 3.57 0.94 -8.35; Cu -3.58 0.94 8.35; Cu -3.58 0.94 -8.35; Cu 1.78 2.68 -8.94; Cu 1.78 2.68 8.94; Cu -1.80 2.68 -8.94; Cu -1.80 2.68 8.94; Cu 5.36 -0.74 7.82; Cu 5.36 -0.74 -7.82; Cu -5.37 -0.74 -7.82; Cu -5.37 -0.74 7.82; Cu 1.78 -2.97 -8.94; Cu 1.78 -2.97 8.94; Cu -1.79 -2.97 -8.94; Cu -1.79 -2.97 8.94; Cu -0.01 -4.72 8.35; Cu -0.01 -4.72 -8.35; Cu -0.01 -1.31 9.54; Cu -0.01 -1.31 -9.54; Cu 1.78 0.39 -10.07; Cu 1.78 0.39 10.07; Cu -1.79 0.39 -10.07; Cu -1.79 0.39 10.07; Cu 3.57 -1.31 9.54; Cu 3.57 -1.31 -9.54; Cu -3.58 -1.31 9.54; Cu -3.58 -1.31 -9.54; Cu -0.01 4.34 -9.54; Cu 0.00 4.34 9.54; Cu -0.01 2.12 -10.49; Cu -0.01 2.12 10.49; Cu -0.01 -3.54 -10.49; Cu -0.01 -3.54 10.49; Cu 3.57 2.12 -10.49; Cu 3.57 2.12 10.49; Cu -3.58 2.12 -10.49; Cu -3.58 2.12 10.49; Cu 5.36 0.39 -10.07; Cu 5.36 0.39 10.07; Cu -5.37 0.39 -10.07; Cu -5.37 0.39 10.07; Cu -0.01 -0.12 -11.63; Cu 1.78 -1.96 -11.63; Cu -1.79 -1.96 -11.63; Cu 3.57 -0.12 -11.63; Cu -3.58 -0.12 -11.63; Cu 1.78 3.70 -11.63; Cu -1.79 3.70 -11.63; Cu -0.01 5.53 -11.63"}, "run_times": ["relaxations with the learned potential PET-MAD, which propose the guest's sites, 3 runs (108 to 160 atoms): 122 to 291 s each on 16 vCPUs (AMD EPYC).", "r²SCAN relaxation, 13 runs (108 to 161 atoms): 94 to 950 s each on 8 vCPUs (AMD EPYC).", "r²SCAN single point, with a search for lower electronic states, in the DFT code, 8 runs (108 to 161 atoms): 354 to 1,128 s each on 16 vCPUs (AMD EPYC).", "PBEsol stresses of the perfect crystal, for its lattice, in the DFT code (1 atoms): 4 s on 16 vCPUs (AMD EPYC).", "PBEsol single point, with a search for lower electronic states, in the DFT code, 2 runs (108 atoms): 319 to 382 s each on 8 vCPUs (AMD EPYC).", "RPBE stresses of the perfect crystal, for its lattice, in the DFT code (1 atoms): 5 s on 16 vCPUs (AMD EPYC).", "RPBE single point, with a search for lower electronic states, in the DFT code, 2 runs (108 atoms): 429 to 466 s each on 8 vCPUs (AMD EPYC).", "r²SCAN single point, with a search for lower electronic states, in the DFT code, 5 runs (160 to 161 atoms): 67 to 92 s each on one H200.", "PBEsol single point, with a search for lower electronic states, in the DFT code, 2 runs (160 atoms): 28 to 35 s each on one H200.", "PBEsol single point, with a search for lower electronic states, in the DFT code, 2 runs (160 atoms): 26 to 37 s each on one H100.", "RPBE single point, with a search for lower electronic states, in the DFT code (160 atoms): 29 s on one H100.", "RPBE single point, with a search for lower electronic states, in the DFT code, 3 runs (160 atoms): 26 to 36 s each on one H200.", "r²SCAN relaxation (160 atoms): 147 s on 16 vCPUs (AMD EPYC).", "r²SCAN relaxation, 3 runs (160 to 161 atoms): 11 to 14 s each on one H200.", "r²SCAN relaxation (160 atoms): 18 s on one H100.", "PBEsol single point, with a search for lower electronic states, in the DFT code (160 atoms): 970 s on 16 vCPUs (AMD EPYC).", "RPBE single point, with a search for lower electronic states, in the DFT code (160 atoms): 917 s on 16 vCPUs (AMD EPYC)."]}